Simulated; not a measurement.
{"formula": "Ba4Rh3ZrO12", "space_group": "R-3m", "property": "magnetic ground state among collinear orders", "method": {"name": "r²SCAN", "program": "dft", "known_error": "On oxides and halides that come out as metals without a U in our tests, it told rightly whether a magnet has a net moment or is an antiferromagnet in 25 of 44, and gave moments to 32 of 38 that have no magnetic order. Its competing phases and elements may have used any of our builds. Put on one zero, their energies agreed within 0.13 meV per atom in nine of ten, but about one magnetic run in fifty ended in another state."}, "notes": ["The moments are spins alone, and a site's is that within a sphere whose radius is about 0.4 of its atom's shortest bond. That holds only a third to three quarters of a 4d or 5d ion's spin.", "A label such as Rh2 counts that element's sites, in the structure's order.", "Without a U, r²SCAN can turn an insulating oxide or halide with moments into a metal.", "r²SCAN can give a metal moments that are too large, or that the real one lacks, and can choose the wrong order."], "caution": "Some of these results are doubtful; see the notes after them.", "structure": {"cell": {"a": 5.806, "c": 28.685}, "sites": [["Ba", "6c", 0, 0, 0.2134], ["Ba", "6c", 0, 0, 0.3711], ["Rh", "3a", 0, 0, 0], ["Rh", "6c", 0, 0, 0.0869], ["Zr", "3b", 0, 0, 0.5], ["O", "18h", 0.1569, 0.8431, 0.9569], ["O", "18h", 0.1635, 0.8365, 0.1255]], "relaxed_in": "r²SCAN", "starting_structure": "a guess, made by putting other elements into another crystal's structure, and relaxing or resizing it with learned potentials"}, "values": {"magnetic_order": "antiferromagnetic", "kind_of_order_is_decided_in_this_method": true, "net_moment_μB_per_formula_unit": 0.0, "site_moments_μB": {"Rh2": [0.41, -0.41], "O1": [0.04, -0.04], "O2": [0.06, -0.06]}, "list_of_orders": [{"order": "the ground state's order (spins opposed in all of the Rh2–Rh2 pairs at 4.95 Å and none at 5.68 Å)", "energy_meV_per_magnetic_atom": -6.8}, {"order": "parallel spins (0.2 μB on Rh)", "energy_meV_per_magnetic_atom": 0}, {"order": "spins opposed in all of the Rh2–Rh2 pairs at 4.95 Å and all at 5.68 Å (0.3 μB on Rh)", "energy_meV_per_magnetic_atom": 2.2}, {"order": "no moments", "energy_meV_per_magnetic_atom": 4.4}]}, "ground_state": {"method": "r²SCAN", "program": "dft", "energy_above_hull_meV_per_atom": 0}, "notes_on_the_results": {"notes": ["By their coarse meshes of k-points, the list's energies can be several meV off.", "Spins are opposed in all of the Rh2–Rh2 pairs at 4.98 Å and in none at 5.67 Å. The spins form (001) layers 4.6 to 5.0 Å apart, two up and two down.", "This is the lowest state found from 14 collinear starts. The list's distances and energies, per magnetic atom, are from rougher runs with fewer k-points, on the structure relaxed from parallel spins. With the two compared states relaxed and with the full k-points, this state lies 9.0 meV per magnetic atom below parallel spins. The atoms that count as magnetic here are 2/3 of the Rh.", "The ground state's Fermi level lies about 0.4 eV below a gap of about 1.8 eV, with 6 holes between them for every 40 atoms.", "The ground state leaves out spin–orbit coupling, which is strong on Rh, and can change or remove the moments, and with them the order and any gap."]}}